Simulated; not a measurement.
{"film": "amorphous Ga₂O₃", "defect": "one F in place of an O", "series": "F atoms in place of O in amorphous Ga₂O₃, from site to site", "method": "Plane-wave PAW DFT in our DFT code, at the one k-point (¼, ¼, ¼) and at the film's own fixed lattice. r²SCAN found the structures, with the middle of a smooth cutoff at 330 eV in the searches and then at 540 eV. HSE06, DD-PBE0 and HISS are single points at those structures, at 510 eV. DD-PBE0 has 1/ε∞ = 0.307 of exact exchange, by the film's calculated ε∞, and HISS is a double range-separated hybrid. An even number of electrons was relaxed without spin, and then tested for a lower magnetic state in r²SCAN, but not in the hybrids. \"HSE06, relaxed\" is no single point, but has each structure converged again in HSE06. At each charge DFT relaxed starting structures about the site. Where a first round of those gave a form of the wanted sort, with an even number of electrons, a learned potential proposed more. The lowest form of that sort was taken, which needn't be the lowest in the cell. Where hops were searched, it then settled, step by step, into any lower minimum that it reaches with its charge kept, either over less than 0.2 eV or, if that minimum is no hop away, by a way no higher than its lowest hop. The film wasn't annealed about it. At +1 it's the ion F⁻ at the chosen O's site, or within 2.5 Å of it. At −1, r²SCAN searched for a form that traps two further electrons on metals, of which one lies within 4.2 Å of that site or of the ion. Where there is none, or the level (+1/−1) lies over the conduction edge, it's a shallow donor as far as this search shows, and any such trap is at most metastable. Its starts had the ion at or beside its site, so that form and level are for an ion that has had no time to diffuse away. Parting into a neutral vacancy and a distant ion is often lower, and is estimated apart, where both were calculated. That adds the vacancy's formation energy to that of the added ion that is its cell's lowest in r²SCAN, with no interaction or barrier. Charge 0 wasn't searched, since all three traps of one electron that we tested gave it to the band in a larger cell. A hop moves the defect by over 1.5 Å, or changes which anions are bonded to each other. It keeps its charge all the way, and in r²SCAN has a barrier back of at least 0.15 eV. Ways on which the charge leaves for a band weren't aimed at, and don't count. A move of under 2.5 Å counts only if the ion both loses a metal and gains one. Changing places with an O was hardly searched. A hop may only cross the void that it's in, and leaving that can take several times as much, so the lowest doesn't show how mobile it is. Its hops were aimed at places between the film's atoms. Most leave its own site vacant, though an O may move in. Those by way of a second vacancy, which may be far lower, weren't searched. A hop's barrier is r²SCAN's highest saddle over the start, with no zero-point energy or correction for images. Where it has several, those within 0.1 eV of that one were tested too, and some lower ones, as where its prefactor is large. Its rate adds the waiting time over any of them that lengthens the wait by a quarter or more in some method. An untested one may still be the slowest. A rate is along that one way, and counts no time in any minimum but the start. A hop's end may fall further. A single hop may be undone, so these aren't the activation energies of diffusion. Climbing-image nudged elastic bands (NEBs) ran towards the likeliest neighbouring minima. A saddle was sought at each hump, and any that converged was relaxed down both sides, until saddles, or NEBs with no hump, joined the two ends, or a few rounds had run. The lowest hops found are given, with each sort of end in turn. Rates are from harmonic transition-state theory with quantum modes and no thermal expansion, times Skodje and Truhlar's tunnelling factor for a parabolic barrier. A prefactor is one saddle's rate divided by exp(−barrier/kT), so it includes the zero-point energy, which the barrier leaves out. Every method's rate has r²SCAN's prefactor, in which any other mode within 15 cm⁻¹ of zero counts as 15. The modes are the whole cell's, at the lower cutoff. Structures and charges are r²SCAN's. A way that was still unjoined after a few rounds of NEBs was dropped, unless those put it under every joined hop, in which case more were run. In, Ga and Zn count as bonded to O, F or N within 2.65, 2.35 and 2.5 Å, and to Cl within 0.35 more. Two anions are bonded within 2.1 Å, or 2.3 with Cl. A metal's count of O leaves out an added O₂. Its bond to O is broken or made if it passes that length by 0.15 Å on both sides.", "film's_making": "The film is modelled by 8 cubic, periodic and stoichiometric cells of 180 atoms, with no surface and no hydrogen of their own. A learned potential cooled each from a melt, at 10 K/ps from 1,900 to 700 K, at no pressure. r²SCAN relaxed the cells to zero pressure, though a cube keeps a shear stress of about 1 GPa, and aged them: it put a vacancy (neutral, and +2) or a proton at each O, or a hydride beside each metal atom, relaxed, undid that and relaxed again, and kept any form that was over 0.04 eV lower with no O–O or metal–metal bond. A wider search can still find lower ones. A sputtered or ALD film isn't made so, and its structure may differ.", "known_errors": "At 14 sites of seven such defects in two compositions, r²SCAN's search was repeated with about twice the starts and paths. Two, of F and Cl in an O's place, found lower starts and hadn't ended. Of the others' 14 lowest barriers, eight stayed within 0.05 eV, and six fell, by 3 to 23%, so a lower hop is often missed. Converged again in cells four times as large, in r²SCAN at the lower cutoff, 13 barriers moved by 0.06 eV (root mean square; 4% of their mean), and one of them by about 20%. Another, which moves 26 atoms, didn't converge there. At the same structures, 94 r²SCAN barriers, none of them O₂'s, differed in VASP by 0.05 eV (root mean square; 4% of their mean), and the oxide ion's by 9%. Against the RPA at the same structures, 131 barriers of F, Cl, N₂ and the oxide ion differed by 8% in r²SCAN, 4% in HSE06, 5% in DD-PBE0 and 14% in HISS (root mean squares, over their mean of 1.3 eV). These defects' prefactors weren't tested, and nor was the harmonic approximation.", "lab_check": "We know of no measured barrier or rate that is surely this defect's, so these values are unchecked.", "cell": {"atoms": "Ga72 O108", "side_Å": 12.82, "film's_density_g/cm³": 5.26}, "site": "cell 4, site 104 (Ga3), an O that was chosen at random, apart from its cell's others", "charges": [{"charge": "+1", "start": {"it_is": "a fluoride ion", "its_anions": [{"atom": "F", "its_metals_(and_how_many_O_each_has)": "Ga at 1.83 Å (3 O), Ga at 1.98 Å (4 O)", "Bader_charge_e": -0.77}]}, "search": "54 relaxations at neighbouring places, 61 NEBs and 45 saddles, some of which may be the same", "hops": [{"hop": "F moves to another place", "its_move_Å": 2.52, "its_metals": {"kept": "Ga", "lost": "Ga", "gained": "Ga"}, "from_its_site_at_the_start_and_the_end_Å": [0.3, 2.8], "an_O_ends_within_1_Å_of_where_it_was": true, "saddles_on_the_way": 3, "film's_change": {"furthest_move": "O by 2.71 Å", "move_over_0.5_Å": "2 O, 1 F and 1 Ga", "bonds_broken": "3 Ga–O", "bonds_made": "3 Ga–O"}, "saddle": {"its_unstable_mode_moves_most": "O", "its_anions": [{"atom": "F", "its_metals_(and_how_many_O_each_has)": "Ga at 1.83 Å (4 O)", "Bader_charge_e": -0.8}], "moving_O's_metals": "Ga at 1.80 Å (4 O), Ga at 1.83 Å (4 O)", "atoms_within_3.5_Å_of_the_moving_O_xyz": "O 0.00 0.00 0.00; Ga 0.56 1.68 0.34; Ga -0.55 -0.90 1.50; F -0.74 0.71 2.35; Ga -2.19 -0.23 -1.64; O -0.96 -1.54 -2.12; O -0.23 -2.67 0.78; O 0.37 2.45 -1.35; O 1.42 0.20 -2.57; O -2.53 1.43 -0.81; Ga -0.37 -2.95 -1.07; Ga 2.40 -1.06 -1.78; O -2.45 -1.22 1.77; O 2.58 -0.55 1.95; O 1.59 -2.62 -1.30; O 2.41 2.25 0.48; O -0.10 3.02 1.42; Ga -0.05 -0.50 -3.41", "imaginary_wavenumber_cm⁻¹": 64}, "end": {"it_is": "a fluoride ion", "its_anions": [{"atom": "F", "its_metals_(and_how_many_O_each_has)": "Ga at 1.93 Å (4 O), Ga at 2.07 Å (4 O)", "Bader_charge_e": -0.77}]}, "end_over_the_start_eV": {"r²SCAN": -0.07, "HSE06": -0.03, "DD-PBE0": 0.01, "HISS": 0.04}, "barrier_eV": {"r²SCAN": 1.06, "HSE06": 1.08, "DD-PBE0": 1.1, "HISS": 1.12, "HSE06, relaxed": 1.08}, "barrier's_range_across_methods": {"eV": 0.06, "percent_of_their_mean": 6}, "zero-point_change_eV": -0.01, "rates": {"100 °C": {"prefactor_THz": 7.0, "log10_of_the_rate_per_second": {"r²SCAN": -1.5, "HSE06": -1.7, "DD-PBE0": -2.0, "HISS": -2.3, "HSE06, relaxed": -1.7}, "range_in_decades": 0.8}, "250 °C": {"prefactor_THz": 7.1, "log10_of_the_rate_per_second": {"r²SCAN": 2.6, "HSE06": 2.5, "DD-PBE0": 2.2, "HISS": 2.0, "HSE06, relaxed": 2.5}, "range_in_decades": 0.6}, "400 °C": {"prefactor_THz": 7.2, "log10_of_the_rate_per_second": {"r²SCAN": 4.9, "HSE06": 4.8, "DD-PBE0": 4.6, "HISS": 4.5, "HSE06, relaxed": 4.8}, "range_in_decades": 0.5}}, "notes": ["At the end, relaxing in HSE06 led to another structure, with a move of 0.6 Å, so that has no value."]}], "barriers_of_the_other_hops_that_were_found,_in_r²SCAN_at_the_lower_cutoff_eV": [1.8, 1.84, 2.03, 2.88, 2.98, 4.19], "notes": ["While its hops were searched, it settled 0.80 eV under the first search's lowest form, in r²SCAN, and they start from there.", "r²SCAN's search also met a minimum 0.65 eV under the start, with the defect 2.2 Å away and 23 of the atoms moved by over 0.5 Å. That may be a gain of the film's own."]}], "note_on_the_runs": "A run of rough relaxations has up to four, with the time of all and the steps of the longest.", "run_times": ["rough r²SCAN relaxations of a search, in our DFT code, 15 runs (180 atoms): 501 to 2,635 s each on 4 vCPUs (AMD EPYC, AMD EPYC 9755, Intel Xeon).", "rough r²SCAN bands, with their saddles and descents, in our DFT code, 61 runs (180 atoms): 227 to 6,086 s each on 4 vCPUs (AMD EPYC, AMD EPYC 9755, Intel Xeon).", "r²SCAN saddle search and single point, in our DFT code (180 atoms): 280 s on 8 vCPUs (AMD EPYC 9755).", "single points in HSE06, DD-PBE0, HISS, with the search for lower states, in our DFT code, 2 runs (180 atoms): 38 to 42 s each on one H100.", "HSE06 saddle search and single point, in our DFT code (180 atoms): 39 s on one H100.", "r²SCAN relaxation and single point, in our DFT code (180 atoms): 317 s on 8 vCPUs (Intel Xeon).", "HSE06 relaxation and single point, in our DFT code (180 atoms): 27 s on one H100.", "the whole cell's rough r²SCAN force constants, by finite differences, in our DFT code, 2 runs (180 atoms): 213 to 239 s each on one H100."]}